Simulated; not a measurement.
{"material": "I4/mcm CuAl₂(110) on R-3c Ga₂O₃(0001)", "family": "metals on semiconductors and insulators", "design": {"substrate": "Ga2O3 R-3c", "film": "CuAl2", "fit": 1}, "method": "One abrupt interface between two stoichiometric slabs in vacuum, at 0 K, with the film strained to the substrate. Indices are on the axes of each space group's standard setting. Each crystal was relaxed beforehand in r²SCAN+rVV10 in VASP. The learned potential PET-MAD ranked its faces and endings, and with D3 chose the arrangement, and but for magnetic metals and some other magnets set the film's thinning and inner displacements and each slab's far face, which DFT holds as they are. r²SCAN+rVV10 in our DFT code (PAW, 480 eV, dipole correction) relaxed up to 6 Å on each side of the interface, and the same atoms of each slab alone, for up to three pairs of endings. The values are those of the pair with the highest work of separation less the cost of its two cuts, which is the potential's less what the bare slabs gain in DFT. Band edges are those of the unstrained bulk crystals in HSE06, plus any spin–orbit shift from r²SCAN in VASP, lined up by the atoms' potentials in each slab's middle, and followed to the interface along any field there.", "check_against_measurements": {"summary": "The barriers were compared with published measurements on 249 pairs, whatever face was measured and with a pair's two barriers related by its measured gap, and were 0.45 eV off for electrons and 0.53 for holes (root mean square), with the largest misses on wide gaps. Their differences between two substrates under one metal beat predicting none, though for electrons only narrowly without the gaps of over 5 eV, but those between two metals on one substrate didn't: they were 0.44 eV off against 0.38, though 70% of those measured at 0.2 eV or more had the right sign. The works were compared with those of 62 pairs, mostly from liquid drops on ceramics or glass and then raised by 28% (the median by which the solid metals' calculated surface energies exceed their liquids' measured surface tensions), and were 0.76 J/m² too high on average, most of all on nitrides, SiC and diamond, and their differences were worse than predicting none (1.04 against 0.54 J/m²). The dipole is unchecked. Where two metals' barriers were calculated to differ by 0.65 eV or more, the measured difference was typically a third of that, so a ranking of metals is the calculation's, and may not hold in real contacts. The 25 electron barriers that were calculated at 0.6 eV or less, with 1.5 eV or more for holes, were 0.5 eV too low on average. About a fifth of the library was added after this comparison: most of its magnets, ordered alloys and semimetals, every crystal of over 24 atoms, and those with Pr, Nd or a noble gas. Eleven electron barriers with those metals, seven of them Cr's, were then 0.77 eV off, or 0.43 without Cr on BN, which was 2.2 eV too low. Three more were stopped unfinished.", "properties": {"electron barrier": {"bar": "missed, with an error in a change of substrate of 0.63 eV, against a bar of 0.40 and 1.31 for predicting no change", "least_change_taken_as_resolved": "0.65 eV"}, "hole barrier": {"bar": "missed, with an error in a change of substrate of 0.80 eV, against a bar of 0.40 and 1.71 for predicting no change", "least_change_taken_as_resolved": "0.8 eV"}}, "failed": {"a barrier's change between two metals on one substrate": "an error of 0.44 eV, against a bar of 0.40 and 0.38 for predicting no change", "work of separation": "an error in a change of 1.04 J/m², against a bar of 0.45 and 0.54 for predicting no change"}}, "known_limit": "Against measurements of liquid metals on crystals with a gap, this method's works of separation did worse than predicting no change. They are those of ideal, clean faces, and can be many times the measured ones, above all on diamond, SiC and nitrides. Our DFT code often warns that a k-mesh, which is shifted off Γ, lacks the crystal's symmetry. For 107 bulk crystals with that warning, the HSE06 gaps were within 0.1 eV of VASP's. Its effect on the slabs is untested.", "warnings": ["Nothing tests how far the two crystals would react in time, or whether this interface could be grown. Other faces, endings or oxygen contents can give very different values."], "caution": "Some of these results are doubtful; see the notes after them.", "substrate": {"formula": "Ga2O3", "space_group": "R-3c", "lattice_lengths_A": [4.985, 4.985, 13.421], "face": "(0001)", "cells_in_the_ending": 1, "outer_planes_before_relaxing": "Ga, O₃ at 0.8 Å, Ga at 1.6 Å, Ga at 2.2 Å", "on_the_relaxed_bare_face": "each element's outermost atom lies at a depth of 0.0 Å for Ga and 0.1 Å for O", "hse06_gap_eV": 4.63, "r2scan_rvv10_gap_without_spin_orbit_coupling_eV": 3.53, "spin_orbit_coupling_included": true, "bare_ionisation_energy_eV": 7.95, "bare_electron_affinity_eV": 3.31}, "film": {"formula": "CuAl2", "space_group": "I4/mcm", "lattice_lengths_A": [5.99, 5.99, 4.791], "face": "(110)", "cells_in_the_ending": 1, "outer_planes_before_relaxing": "Al, Cu₂ at 0.8 Å, Al at 1.5 Å, Al₂ at 2.9 Å", "on_the_relaxed_bare_face": "each element's outermost atom lies at a depth of 0.0 Å for Al and 0.4 Å for Cu", "note": "The lattice lengths are the unstrained crystal's, and the bare levels the strained film's.", "bare_work_function_eV": 4.54}, "fit": "1 cell of CuAl₂(110) on 1 of Ga₂O₃(0001), with [1-11] along [1-210], in 21.5 Å² and 58 atoms; the film is strained by +4.0% and +1.9% in the plane and −2.4% along its normal", "values": {"electron_barrier_eV": -0.03, "hole_barrier_eV": 4.67, "work_of_separation_J_per_m2": 2.23, "shortest_distance_across_A": 1.87, "interface_dipole_eV": 1.26}, "standard_errors": {"electron_barrier_eV": 0.2, "hole_barrier_eV": 0.2, "interface_dipole_eV": 0.2}, "definitions": {"electron_barrier_eV": "The substrate's conduction edge less the Fermi level.", "hole_barrier_eV": "The Fermi level less the substrate's valence edge.", "work_of_separation_J_per_m2": "The energy to part the interface into two relaxed slabs, with the film still strained.", "shortest_distance_across_A": "The shortest distance between an atom of the substrate and one of the film.", "interface_dipole_eV": "How far joining raises the film's levels against the substrate's, from where a common vacuum level puts them.", "standard_errors": "Rough allowances for tied endings, a field in a slab, charge in r²SCAN's bands or a semimetal's gap on the k-mesh. They aren't statistical, and leave out the method's own error."}, "search": ["the learned potential PET-MAD, with D3's dispersion, relaxed 32 placings of 2 pairs of endings, and has a work of separation of 2.60 J/m² for this one", "Ga₂O₃ ends, before relaxing and in one cell of its face, in Ga, O₃ at 0.8 Å, Ga at 1.6 Å, Ga at 2.2 Å", "CuAl₂ ends, before relaxing and in one cell of its face, in Al, Cu₂ at 0.8 Å, Al at 1.5 Å, Al₂ at 2.9 Å"], "other_endings": ["in the same DFT with CuAl₂ ending in Al₂, Al at 1.3 Å, Cu₂ at 2.1 Å, Al at 2.9 Å, which ranks 0.33 J/m² behind: electron barrier 0.00 eV, hole barrier 4.63 eV, dipole +1.30 eV and work of separation 1.89 J/m², with a bare work function of 4.61 eV for CuAl₂ and Al–O nearest across (its joined cell's furthest atom, of Al, moved 1.22 Å; less sure, for charge in r²SCAN's own bands and a rearranged joined cell)"], "bonding": "shortest distance across 1.87 Å (Al–O, the film's atom first); contacts within 1.17 times their covalent radii and 0.7 Å of both atoms' shortest: Al–O 13.9 per nm² at 1.87–1.91 Å, Cu–Ga 9.3 per nm² at 2.42–2.49 Å", "structure": {"cell_A": [[4.985, 0.0, 0.0], [-2.493, 4.318, 0.0], [0.0, 0.0, 43.2]], "symbols": "Ga O O O Ga Ga O O O Ga Ga O O O Ga Ga O O O Ga Ga O O O Ga Ga O O O Ga Ga O O O Ga Ga O O O Ga Al Al Al Cu Cu Al Al Al Al Cu Cu Al Al Al Al Cu Cu Al", "substrate_atoms": 40, "positions_from_the_learned_potential_A": [[-0.0, 2.88, 7.01], [1.77, 2.94, 7.14], [1.55, 0.06, 7.14], [4.15, 1.32, 7.14], [2.49, 1.44, 8.03], [4.98, 0.0, 8.38], [3.26, 2.78, 9.38], [0.95, 1.43, 9.38], [3.27, 0.11, 9.38], [-0.0, 2.88, 10.24], [2.49, 1.44, 10.8], [-0.76, 1.57, 11.63], [1.51, 2.88, 11.63], [-0.76, 4.19, 11.63], [2.49, 4.32, 12.46], [-0.0, 2.88, 13.04], [0.76, 1.31, 13.87], [0.98, 4.32, 13.87], [3.25, 3.01, 13.87], [2.49, 1.44, 14.69], [2.49, 4.32, 15.28], [1.74, 0.13, 16.11], [4.01, 1.44, 16.11], [1.74, 2.75, 16.11], [-0.0, 2.88, 16.93], [2.49, 1.44, 17.52], [0.75, 4.2, 18.4], [-1.52, 2.87, 18.39], [0.77, 1.57, 18.4], [2.49, 4.31, 19.16], [0.0, 2.88, 19.75], [1.74, 3.04, 20.64], [-0.99, 4.29, 20.63], [-0.75, 1.34, 20.63], [2.47, 1.43, 21.26], [0.01, 0.04, 22.05], [3.27, 2.89, 23.08], [1.0, 1.53, 22.81], [3.26, 0.25, 22.88], [0.04, 3.01, 23.86], [-0.28, 2.97, 36.19], [2.32, 1.6, 36.19], [4.76, 0.12, 34.79], [1.02, 2.28, 34.12], [2.27, 0.12, 34.12], [3.52, 2.28, 33.45], [0.97, 0.81, 32.06], [1.08, 3.76, 32.06], [3.52, 2.28, 30.73], [2.27, 0.12, 30.02], [1.03, 2.28, 30.03], [4.76, 0.13, 29.38], [-0.26, 2.94, 27.95], [2.34, 1.58, 27.95], [4.83, 0.09, 26.62], [1.08, 2.25, 25.92], [2.34, 0.1, 25.94], [2.43, 1.53, 23.96]], "relaxed_positions_A": [[-0.0, 2.88, 7.01], [1.77, 2.94, 7.14], [1.55, 0.06, 7.14], [4.15, 1.32, 7.14], [2.49, 1.44, 8.03], [4.98, 0.0, 8.38], [3.26, 2.78, 9.38], [0.95, 1.43, 9.38], [3.27, 0.11, 9.38], [-0.0, 2.88, 10.24], [2.49, 1.44, 10.8], [-0.76, 1.57, 11.63], [1.51, 2.88, 11.63], [-0.76, 4.19, 11.63], [2.49, 4.32, 12.46], [0.0, 2.88, 13.04], [0.76, 1.31, 13.87], [0.98, 4.32, 13.87], [3.25, 3.01, 13.87], [2.49, 1.44, 14.69], [2.49, 4.32, 15.28], [1.74, 0.13, 16.11], [4.01, 1.44, 16.11], [1.74, 2.75, 16.11], [0.0, 2.88, 16.93], [2.49, 1.44, 17.52], [0.76, 4.19, 18.35], [-1.51, 2.88, 18.34], [0.76, 1.57, 18.35], [2.5, 4.32, 19.16], [0.0, 2.89, 19.76], [1.74, 3.04, 20.58], [-0.99, 4.31, 20.57], [-0.76, 1.33, 20.57], [2.48, 1.44, 21.31], [0.0, 0.04, 22.04], [3.24, 2.82, 22.94], [1.0, 1.5, 22.75], [3.25, 0.23, 22.82], [0.01, 2.99, 23.89], [-0.28, 2.94, 36.23], [2.31, 1.57, 36.23], [4.76, 0.09, 34.82], [1.02, 2.25, 34.15], [2.27, 0.09, 34.16], [3.51, 2.25, 33.48], [0.97, 0.78, 32.1], [1.08, 3.73, 32.1], [3.52, 2.25, 30.76], [2.27, 0.09, 30.04], [1.03, 2.25, 30.04], [4.76, 0.09, 29.43], [-0.25, 2.91, 27.96], [2.33, 1.55, 27.97], [4.81, 0.04, 26.7], [1.07, 2.21, 25.92], [2.32, 0.07, 25.94], [2.41, 1.5, 23.97]], "largest_force_eV_per_A": 0.014}, "notes_on_the_results": {"warnings": ["The Fermi level has reached r²SCAN's own conduction band, whose carriers hold it back, so the barriers are less sure. The edges are read just behind the relaxed atoms.", "A negative barrier's size isn't reliable, since the edges were corrected after the charge had settled, and the k-mesh misses the band's extremum. It means that there is little or no barrier, and that the other is about the gap.", "The joined cell has rearranged, moving an atom of Al in CuAl₂ by 1.8 Å, and another search could end elsewhere.", "The crystals have begun to react or mix, and the values include that. These atoms have lost at least half of their shortest bonds to their own crystal, and are bonded to the other: 1 Al of CuAl₂ (from Cu to O)."]}, "run_times": ["structure search with the learned potential PET-MAD and D3 (58 atoms): 97 s on 16 vCPUs (AMD EPYC).", "r²SCAN+rVV10 potentials and edges of a bulk crystal in our DFT code (10 atoms): 5 s on 16 vCPUs (AMD EPYC).", "HSE06 band edges of a bulk crystal in our DFT code (10 atoms): 7 s on 16 vCPUs (AMD EPYC).", "r²SCAN+rVV10 relaxation of a slab in our DFT code, 5 runs (18 to 58 atoms): 34 to 189 s each on 16 vCPUs (Intel Xeon).", "r²SCAN+rVV10 single point of a slab in our DFT code, 5 runs (18 to 58 atoms): 23 to 276 s each on 16 vCPUs (Intel Xeon)."]}